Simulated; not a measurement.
{"material": "I-42d AgAlSe₂(101) on Pbcn Rh₂S₃(100)", "family": "junctions of semiconductors and insulators", "design": {"substrate": "Rh2S3", "film": "AgAlSe2", "fit": 1}, "method": "One abrupt interface between two stoichiometric slabs in vacuum, at 0 K, with the film strained to the substrate. Indices are on the axes of each space group's standard setting. Each crystal was relaxed beforehand in r²SCAN+rVV10 in VASP. The learned potential PET-MAD ranked its faces and endings, and with D3 chose the arrangement, and but for magnetic metals and some other magnets set the film's thinning and inner displacements and each slab's far face, which DFT holds as they are. r²SCAN+rVV10 in our DFT code (PAW, 480 eV, dipole correction) relaxed up to 6 Å on each side of the interface, and the same atoms of each slab alone, for up to three pairs of endings. The values are those of the pair with the highest work of separation less the cost of its two cuts, which is the potential's less what the bare slabs gain in DFT. Band edges are those of the unstrained bulk crystals in HSE06, plus any spin–orbit shift from r²SCAN in VASP, lined up by the atoms' potentials in each slab's middle, and followed to the interface along any field there.", "check_against_measurements": {"summary": "The valence offsets were compared with published measurements on 103 pairs, whatever face was measured, and the conduction offsets on 40, many of them derived from measured gaps. They were 0.91 and 0.93 eV off (root mean square). Half of the valence offsets were within 0.38 eV, but 19 missed by over 1 eV, and the worst by 3.9 eV. Sorted afterwards, those with a face that is said to be made neutral by a partly filled plane, or with a warning of a field, did no better than predicting no change, and those with a gap of over 6 eV were about 1.2 eV off. The work and the dipole are unchecked. About a fifth of the library was added after this comparison: most of its magnets, ordered alloys and semimetals, every crystal of over 24 atoms, and those with Pr, Nd or a noble gas.", "properties": {"valence offset": {"bar": "missed, with a mean error in a change of 0.92 eV, against a bar of 0.35 and 1.76 for predicting no change", "least_change_taken_as_resolved": "0.95 eV"}, "conduction offset": {"bar": "missed, with a mean error in a change of 0.70 eV, against a bar of 0.35 and 1.42 for predicting no change", "least_change_taken_as_resolved": "0.95 eV"}}}, "known_limit": "Our DFT code often warns that a k-mesh, which is shifted off Γ, lacks the crystal's symmetry. For 107 bulk crystals with that warning, the HSE06 gaps were within 0.1 eV of VASP's. Its effect on the slabs is untested.", "warnings": ["Nothing tests how far the two crystals would react in time, or whether this interface could be grown. Other faces, endings or oxygen contents can give very different values."], "caution": "Some of these results are doubtful; see the notes after them.", "substrate": {"formula": "Rh2S3", "space_group": "Pbcn", "lattice_lengths_A": [8.486, 5.989, 6.145], "face": "(100)", "cells_in_the_ending": 1, "outer_planes_before_relaxing": "S₂, Rh₂ at 0.4 Å, S₂ at 1.3 Å, Rh₂ at 2.2 Å", "on_the_relaxed_bare_face": "each element's outermost atom lies at a depth of 0.0 Å for S and 0.5 Å for Rh", "hse06_gap_eV": 1.14, "r2scan_rvv10_gap_without_spin_orbit_coupling_eV": 0.46, "spin_orbit_coupling_included": true, "bare_ionisation_energy_eV": 5.7, "bare_electron_affinity_eV": 4.55}, "film": {"formula": "AgAlSe2", "space_group": "I-42d", "lattice_lengths_A": [5.976, 5.976, 10.875], "face": "(101)", "cells_in_the_ending": 1, "outer_planes_before_relaxing": "Ag, Se at 0.7 Å, Ag at 1.3 Å, Se at 2.2 Å", "on_the_relaxed_bare_face": "each element's outermost atom lies at a depth of 0.0 Å for Se, 0.6 Å for Ag and 2.1 Å for Al", "note": "The lattice lengths are the unstrained crystal's, and the bare levels the strained film's.", "hse06_gap_eV": 2.31, "r2scan_rvv10_gap_without_spin_orbit_coupling_eV": 1.78, "spin_orbit_coupling_included": true, "bare_ionisation_energy_eV": 6.16, "bare_electron_affinity_eV": 3.85}, "fit": "2 cells of AgAlSe₂(101) on 2 of Rh₂S₃(100), with [010] along [010], in 73.6 Å² and 184 atoms; the film is strained by +0.2% and −1.0% in the plane and +0.4% along its normal", "values": {"valence_offset_eV": -0.4, "conduction_offset_eV": 0.77, "work_of_separation_J_per_m2": 0.74, "shortest_distance_across_A": 2.51, "interface_dipole_eV": 0.07, "alignment": "straddling (type I), with the lower conduction edge in Rh₂S₃ and the higher valence edge in Rh₂S₃"}, "standard_errors": {}, "definitions": {"valence_offset_eV": "The film's valence edge less the substrate's.", "conduction_offset_eV": "The film's conduction edge less the substrate's.", "work_of_separation_J_per_m2": "The energy to part the interface into two relaxed slabs, with the film still strained.", "shortest_distance_across_A": "The shortest distance between an atom of the substrate and one of the film.", "interface_dipole_eV": "How far joining raises the film's levels against the substrate's, from where a common vacuum level puts them."}, "search": ["the learned potential PET-MAD, with D3's dispersion, relaxed 32 placings of 2 pairs of endings, and has a work of separation of 0.70 J/m² for this one", "Rh₂S₃ ends, before relaxing and in one cell of its face, in S₂, Rh₂ at 0.4 Å, S₂ at 1.3 Å, Rh₂ at 2.2 Å", "AgAlSe₂ ends, before relaxing and in one cell of its face, in Ag, Se at 0.7 Å, Ag at 1.3 Å, Se at 2.2 Å"], "other_endings": ["in the same DFT with AgAlSe₂ ending in Se, Al at 0.5 Å, Se at 1.1 Å, Al at 1.8 Å, which ranks 0.12 J/m² behind: valence offset −0.29 eV, conduction offset +0.88 eV, dipole +0.40 eV and work of separation 0.62 J/m², with a bare ionisation energy of 6.39 eV for AgAlSe₂ and Al–S nearest across (its joined cell's furthest atom, of Se, moved 1.34 Å; less sure, for next to no gap in the joined cell and a rearranged joined cell)"], "bonding": "shortest distance across 2.51 Å (Se–Rh, the film's atom first); contacts within 1.17 times their covalent radii and 0.7 Å of both atoms' shortest: Se–Rh 2.7 per nm² at 2.51–2.55 Å, Ag–S 6.8 per nm² at 2.52–2.89 Å, Ag–Rh 5.4 per nm² at 2.87–3.05 Å", "structure": {"cell_A": [[5.989, 0.0, 0.0], [0.0, 12.289, 0.0], [0.0, 0.0, 60.48]], "symbols": "S S Rh Rh S S Rh Rh S S S S Rh Rh S S Rh Rh S S S S Rh Rh S S Rh Rh S S S S Rh Rh S S Rh Rh S S S S Rh Rh S S Rh Rh S S S S Rh Rh S S Rh Rh S S S S Rh Rh S S Rh Rh S S S S Rh Rh S S Rh Rh S S S S Rh Rh S S Rh Rh S S S S Rh Rh S S Rh Rh S S S S Rh Rh S S Rh Rh S S S S Rh Rh S S Rh Rh S S Se Al Se Al Se Ag Se Ag Se Al Se Al Se Ag Se Ag Se Al Se Al Se Ag Se Ag Se Al Se Al Se Ag Se Ag Se Al Se Al Se Ag Se Ag Se Al Se Al Se Ag Se Ag Se Al Se Al Se Ag Se Ag Se Al Se Al Se Ag Se Ag", "substrate_atoms": 120, "positions_from_the_learned_potential_A": [[3.63, 0.63, 7.77], [2.35, 3.71, 7.77], [4.38, 2.78, 8.29], [1.6, 5.85, 8.29], [0.33, 1.49, 9.01], [5.65, 4.56, 9.01], [1.5, 3.26, 9.98], [4.49, 0.19, 9.98], [2.37, 5.47, 10.4], [3.62, 2.39, 10.4], [0.65, 2.42, 12.01], [5.33, 5.49, 12.01], [1.48, 0.2, 12.39], [4.51, 3.27, 12.39], [2.71, 4.61, 13.3], [3.28, 1.54, 13.3], [4.5, 5.94, 14.2], [1.49, 2.87, 14.2], [5.34, 3.73, 14.59], [0.65, 0.65, 14.59], [3.65, 0.65, 16.25], [2.34, 3.73, 16.25], [4.48, 2.87, 16.64], [1.51, 5.94, 16.64], [0.29, 1.54, 17.54], [5.7, 4.61, 17.54], [1.51, 3.27, 18.45], [4.48, 0.2, 18.45], [2.34, 5.49, 18.83], [3.65, 2.42, 18.83], [0.65, 2.42, 20.5], [5.34, 5.49, 20.5], [1.49, 0.2, 20.88], [4.5, 3.27, 20.88], [2.71, 4.61, 21.78], [3.28, 1.54, 21.78], [4.5, 5.94, 22.69], [1.49, 2.87, 22.69], [5.34, 3.73, 23.07], [0.65, 0.65, 23.07], [3.65, 0.65, 24.74], [2.34, 3.73, 24.74], [4.48, 2.87, 25.12], [1.51, 5.94, 25.12], [0.29, 1.54, 26.03], [5.7, 4.61, 26.03], [1.5, 3.26, 26.94], [4.48, 0.2, 26.93], [2.34, 5.48, 27.32], [3.64, 2.41, 27.32], [0.64, 2.42, 28.97], [5.36, 5.46, 28.94], [1.47, 0.2, 29.34], [4.46, 3.25, 29.37], [2.65, 4.56, 30.35], [3.28, 1.49, 30.34], [4.55, 5.8, 31.12], [1.32, 2.82, 31.21], [5.21, 3.66, 31.6], [0.61, 0.64, 31.53], [3.63, 6.78, 7.77], [2.35, 9.86, 7.77], [4.38, 8.92, 8.29], [1.6, 12.0, 8.29], [0.33, 7.63, 9.01], [5.65, 10.7, 9.01], [1.5, 9.41, 9.98], [4.49, 6.33, 9.98], [2.37, 11.61, 10.4], [3.62, 8.54, 10.4], [0.65, 8.56, 12.01], [5.33, 11.63, 12.01], [1.48, 6.34, 12.39], [4.51, 9.41, 12.39], [2.71, 10.75, 13.3], [3.28, 7.68, 13.3], [4.5, 12.09, 14.2], [1.49, 9.02, 14.2], [5.34, 9.87, 14.59], [0.65, 6.8, 14.59], [3.65, 6.8, 16.25], [2.34, 9.87, 16.25], [4.48, 9.02, 16.64], [1.51, 12.09, 16.64], [0.29, 7.68, 17.54], [5.7, 10.75, 17.54], [1.51, 9.42, 18.45], [4.48, 6.35, 18.45], [2.34, 11.63, 18.83], [3.65, 8.56, 18.83], [0.65, 8.56, 20.5], [5.34, 11.63, 20.5], [1.49, 6.35, 20.88], [4.5, 9.42, 20.88], [2.71, 10.75, 21.78], [3.28, 7.68, 21.78], [4.5, 12.09, 22.69], [1.49, 9.02, 22.69], [5.34, 9.87, 23.07], [0.65, 6.8, 23.07], [3.65, 6.8, 24.74], [2.34, 9.87, 24.74], [4.48, 9.02, 25.12], [1.51, 12.09, 25.12], [0.29, 7.68, 26.03], [5.7, 10.75, 26.03], [1.52, 9.41, 26.94], [4.49, 6.34, 26.94], [2.34, 11.64, 27.31], [3.66, 8.56, 27.32], [0.69, 8.54, 28.96], [5.35, 11.63, 28.92], [1.49, 6.32, 29.34], [4.54, 9.4, 29.32], [2.72, 10.71, 30.21], [3.37, 7.6, 30.25], [4.54, 11.99, 31.04], [1.58, 8.93, 31.08], [5.49, 9.86, 31.53], [0.71, 6.72, 31.58], [3.68, 4.69, 52.71], [4.71, 2.97, 51.61], [3.74, 0.86, 51.88], [5.11, 11.39, 51.05], [0.74, 3.31, 50.47], [2.28, 1.23, 49.73], [0.36, 11.83, 49.02], [5.12, 3.79, 48.44], [3.59, 1.81, 47.52], [5.09, 0.01, 47.06], [0.8, 4.26, 46.4], [2.09, 2.36, 45.74], [0.59, 0.56, 45.29], [5.1, 4.72, 44.42], [3.36, 2.83, 43.77], [5.1, 0.95, 43.13], [0.6, 5.11, 42.26], [2.09, 3.3, 41.81], [0.8, 1.41, 41.14], [2.09, 11.8, 40.49], [3.59, 3.86, 40.03], [5.1, 1.87, 39.16], [3.36, 12.27, 38.52], [2.31, 4.36, 37.71], [0.66, 2.39, 37.07], [2.18, 0.63, 36.53], [3.86, 4.77, 35.57], [5.41, 2.94, 35.04], [3.91, 1.0, 34.87], [2.5, 5.65, 33.29], [1.35, 3.16, 33.69], [2.25, 12.05, 33.18], [0.69, 10.84, 52.71], [1.72, 9.11, 51.61], [0.74, 7.01, 51.88], [2.12, 5.25, 51.05], [3.73, 9.45, 50.47], [5.27, 7.38, 49.73], [3.35, 5.69, 49.02], [2.12, 9.94, 48.44], [0.6, 7.96, 47.52], [2.09, 6.15, 47.06], [3.8, 10.4, 46.4], [5.09, 8.51, 45.74], [3.59, 6.71, 45.29], [2.11, 10.86, 44.42], [0.37, 8.98, 43.77], [2.11, 7.1, 43.13], [3.59, 11.25, 42.26], [5.09, 9.45, 41.81], [3.8, 7.55, 41.14], [5.09, 5.66, 40.49], [0.59, 10.0, 40.03], [2.11, 8.01, 39.16], [0.37, 6.13, 38.52], [5.15, 10.47, 37.86], [3.61, 8.47, 37.07], [5.01, 6.58, 36.6], [0.79, 11.02, 35.88], [1.94, 8.97, 35.44], [0.64, 7.07, 34.99], [5.09, 11.15, 33.75], [2.81, 9.37, 33.31], [4.78, 7.7, 33.23]], "relaxed_positions_A": [[3.63, 0.63, 7.77], [2.35, 3.71, 7.77], [4.38, 2.78, 8.29], [1.6, 5.85, 8.29], [0.33, 1.49, 9.01], [5.65, 4.56, 9.01], [1.5, 3.26, 9.98], [4.49, 0.19, 9.98], [2.37, 5.47, 10.4], [3.62, 2.39, 10.4], [0.65, 2.42, 12.01], [5.33, 5.49, 12.01], [1.48, 0.2, 12.39], [4.51, 3.27, 12.39], [2.71, 4.61, 13.3], [3.28, 1.54, 13.3], [4.5, 5.94, 14.2], [1.49, 2.87, 14.2], [5.34, 3.73, 14.59], [0.65, 0.65, 14.59], [3.65, 0.65, 16.25], [2.34, 3.73, 16.25], [4.48, 2.87, 16.64], [1.51, 5.94, 16.64], [0.29, 1.54, 17.54], [5.7, 4.61, 17.54], [1.51, 3.27, 18.45], [4.48, 0.2, 18.45], [2.34, 5.49, 18.83], [3.65, 2.42, 18.83], [0.65, 2.42, 20.5], [5.34, 5.49, 20.5], [1.49, 0.2, 20.88], [4.5, 3.27, 20.88], [2.71, 4.61, 21.78], [3.28, 1.54, 21.78], [4.5, 5.94, 22.69], [1.49, 2.87, 22.69], [5.34, 3.73, 23.07], [0.65, 0.65, 23.07], [3.65, 0.65, 24.74], [2.34, 3.73, 24.74], [4.48, 2.87, 25.12], [1.51, 5.94, 25.12], [0.29, 1.54, 26.03], [5.7, 4.61, 26.03], [1.5, 3.26, 26.92], [4.47, 0.21, 26.93], [2.34, 5.48, 27.32], [3.63, 2.41, 27.32], [0.64, 2.43, 28.97], [5.34, 5.46, 28.96], [1.47, 0.21, 29.34], [4.45, 3.26, 29.38], [2.65, 4.57, 30.35], [3.27, 1.49, 30.36], [4.56, 5.83, 31.1], [1.3, 2.82, 31.21], [5.21, 3.68, 31.6], [0.6, 0.65, 31.54], [3.63, 6.78, 7.77], [2.35, 9.86, 7.77], [4.38, 8.92, 8.29], [1.6, 12.0, 8.29], [0.33, 7.63, 9.01], [5.65, 10.7, 9.01], [1.5, 9.41, 9.98], [4.49, 6.33, 9.98], [2.37, 11.61, 10.4], [3.62, 8.54, 10.4], [0.65, 8.56, 12.01], [5.33, 11.63, 12.01], [1.48, 6.34, 12.39], [4.51, 9.41, 12.39], [2.71, 10.75, 13.3], [3.28, 7.68, 13.3], [4.5, 12.09, 14.2], [1.49, 9.02, 14.2], [5.34, 9.87, 14.59], [0.65, 6.8, 14.59], [3.65, 6.8, 16.25], [2.34, 9.87, 16.25], [4.48, 9.02, 16.64], [1.51, 12.09, 16.64], [0.29, 7.68, 17.54], [5.7, 10.75, 17.54], [1.51, 9.42, 18.45], [4.48, 6.35, 18.45], [2.34, 11.63, 18.83], [3.65, 8.56, 18.83], [0.65, 8.56, 20.5], [5.34, 11.63, 20.5], [1.49, 6.35, 20.88], [4.5, 9.42, 20.88], [2.71, 10.75, 21.78], [3.28, 7.68, 21.78], [4.5, 12.09, 22.69], [1.49, 9.02, 22.69], [5.34, 9.87, 23.07], [0.65, 6.8, 23.07], [3.65, 6.8, 24.74], [2.34, 9.87, 24.74], [4.48, 9.02, 25.12], [1.51, 12.09, 25.12], [0.29, 7.68, 26.03], [5.7, 10.75, 26.03], [1.52, 9.41, 26.93], [4.47, 6.35, 26.94], [2.34, 11.64, 27.31], [3.65, 8.56, 27.32], [0.67, 8.55, 28.96], [5.35, 11.63, 28.92], [1.48, 6.32, 29.35], [4.53, 9.43, 29.31], [2.71, 10.72, 30.22], [3.35, 7.62, 30.25], [4.55, 11.97, 31.04], [1.58, 8.93, 31.09], [5.49, 9.85, 31.57], [0.74, 6.74, 31.59], [3.66, 4.67, 52.73], [4.69, 2.95, 51.63], [3.72, 0.84, 51.9], [5.09, 11.37, 51.07], [0.72, 3.29, 50.49], [2.25, 1.21, 49.75], [0.34, 11.81, 49.05], [5.09, 3.77, 48.47], [3.57, 1.79, 47.55], [5.06, -0.01, 47.09], [0.78, 4.24, 46.43], [2.07, 2.34, 45.77], [0.57, 0.54, 45.31], [5.08, 4.7, 44.44], [3.34, 2.81, 43.8], [5.08, 0.93, 43.15], [0.58, 5.08, 42.29], [2.07, 3.28, 41.83], [0.78, 1.39, 41.17], [2.07, 11.78, 40.51], [3.57, 3.84, 40.05], [5.08, 1.85, 39.19], [3.34, 12.25, 38.54], [2.32, 4.36, 37.74], [0.66, 2.38, 37.1], [2.16, 0.6, 36.56], [3.85, 4.76, 35.58], [5.42, 2.93, 35.07], [3.91, 0.98, 34.92], [2.46, 5.6, 33.31], [1.38, 3.09, 33.7], [2.35, 12.06, 33.13], [0.67, 10.82, 52.73], [1.7, 9.09, 51.63], [0.72, 6.99, 51.9], [2.1, 5.23, 51.07], [3.71, 9.43, 50.49], [5.25, 7.35, 49.75], [3.33, 5.67, 49.05], [2.1, 9.92, 48.47], [0.58, 7.93, 47.55], [2.07, 6.13, 47.09], [3.78, 10.38, 46.43], [5.07, 8.49, 45.77], [3.57, 6.69, 45.31], [2.09, 10.84, 44.44], [0.35, 8.96, 43.8], [2.09, 7.07, 43.15], [3.57, 11.23, 42.29], [5.06, 9.43, 41.83], [3.78, 7.53, 41.17], [5.07, 5.64, 40.51], [0.57, 9.98, 40.05], [2.09, 7.99, 39.19], [0.35, 6.11, 38.54], [5.15, 10.46, 37.89], [3.59, 8.46, 37.08], [4.99, 6.56, 36.64], [0.76, 11.01, 35.89], [1.92, 8.96, 35.45], [0.63, 7.04, 35.01], [5.12, 11.2, 33.75], [2.78, 9.35, 33.3], [4.74, 7.69, 33.33]], "largest_force_eV_per_A": 0.022}, "notes_on_the_results": {"warnings": ["The joined cell has rearranged, moving an atom of Ag in AgAlSe₂ by 1.7 Å, and another search could end elsewhere."]}, "run_times": ["structure search with the learned potential PET-MAD and D3 (184 atoms): 323 s on 16 vCPUs (AMD EPYC).", "r²SCAN+rVV10 potentials and edges of a bulk crystal in our DFT code, 2 runs (8 to 20 atoms): 6 to 7 s each on 16 vCPUs (AMD EPYC).", "HSE06 band edges of a bulk crystal in our DFT code (20 atoms): 10 s on 60 vCPUs (AMD EPYC).", "HSE06 band edges of a bulk crystal in our DFT code (8 atoms): 9 s on 16 vCPUs (AMD EPYC).", "r²SCAN+rVV10 relaxation of a slab in our DFT code, 5 runs (64 to 184 atoms): 110 to 954 s each on 16 vCPUs (AMD EPYC, Intel Xeon).", "r²SCAN+rVV10 single point of a slab in our DFT code, 5 runs (64 to 184 atoms): 34 to 312 s each on 16 vCPUs (AMD EPYC, Intel Xeon)."]}